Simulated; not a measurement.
{"formula": "Ti2S3", "space_group": "Cc", "property": "Bader charges", "method": {"name": "r²SCAN, with Bader's analysis of the density", "program": "our DFT code", "known_error": "In our tests on over 100 crystals, our DFT code's and VASP's mean charges of an element differed by 0.01 e in the median, and by about 0.3 e at most, in perchlorates, where our DFT code's match a calculation with all the electrons."}, "notes": ["A Bader charge is not an oxidation state: in a salt it's usually smaller, and in an alloy it also counts how the atoms share the space.", "Our own script averages the atoms' charges, and gives any maximum of the density on a bond between two like atoms of a non-metal or metalloid to those atoms.", "Electrons between the atoms, as in an electride, count as an atom's unless the density has a maximum there."], "caution": "The crystal's structure or ground state is in some doubt; see the notes after the results.", "structure": {"cell": {"a": 10.3, "b": 5.943, "c": 11.954, "beta": 106.57}, "sites": [["Ti", "4a", 0, 0.0774, 0], ["Ti", "4a", 0.078, 0.4162, 0.2339], ["Ti", "4a", 0.1705, 0.4135, 0.5032], ["Ti", "4a", 0.3281, 0.0878, 0.9998], ["S", "4a", 0.0397, 0.2444, 0.6262], ["S", "4a", 0.1233, 0.0873, 0.373], ["S", "4a", 0.2108, 0.2455, 0.1268], ["S", "4a", 0.2883, 0.4178, 0.873], ["S", "4a", 0.3728, 0.251, 0.6262], ["S", "4a", 0.4608, 0.081, 0.3779]], "relaxed_in": "r²SCAN", "starting_structure": "a guess, made by putting other elements into another crystal's structure, and relaxing or resizing it with learned potentials"}, "values": {"mean_charges_e": {"Ti": 1.71, "S": -1.14}, "mean_basin_volumes_Å3": {"Ti": 9.2, "S": 23.1}}, "ground_state": {"method": "r²SCAN", "program": "our DFT code", "energy_above_hull_meV_per_atom": 0, "magnetic_order": "antiferromagnetic", "kind_of_order_is_decided_in_this_method": false}, "notes_on_the_results": {"notes": ["The remaining notes are on the crystal's structure and ground state.", "The magnetic order is undecided, since the lowest states are too close to rank with confidence. DFT often gives a metal weak moments that the real one lacks, so this one's may not be real."]}, "run_times": {"this_property": ["Our DFT code, r²SCAN single point with Bader charges (20 atoms, 288 k-points, spin-polarised): 5.2 min on 16 vCPUs (AMD EPYC)."]}}